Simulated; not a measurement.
{"property": "energy of slip along a plane", "host": "TiN", "host_structure": "rock-salt", "slip": "slip by 1/2[1 -1 0] on (1 1 0)", "condition": "−3% of normal strain", "series": ["The slip by 1/2[1 -1 0] on (1 1 0) in rock-salt TiN, by normal strain"], "definition": "It's the generalised stacking-fault energy: the excess over the perfect crystal, for each unit of area, as the crystal above a plane slips on that below. Its highest value is the unstable fault energy, and isn't a dislocation's Peierls barrier. On the straight path the atoms and the cell relax only along the normal. Its second half mirrors its first. No atom relaxes along the vector, and the plane keeps its smallest cell, so a lower route may exist. The strain lies along the normal, with the plane's lattice held. Every functional's energy is at r²SCAN's constant normal stress, and counts the work done against that, which is most of the strain's effect, so their agreement on it says little.", "method": "r²SCAN, with plane waves and PAW, in a leaning periodic cell of 30 atoms with no vacuum, and one slip plane in its 22 Å. The learned potential PET-MAD mapped 121 shifts, up to 1.1 Å to either side of the straight path, in the unstrained neutral crystal. It found no route over 4% lower, and r²SCAN's top fell by under 2% when it was shaken and freed sideways. The plane waves faded out smoothly about a cutoff of 510 eV, with Gaussian smearing of 0.2 eV, and energies are taken to zero width. It was relaxed on 11×8×2 (generalised) k-points, and its energy is on 19×13×2 (generalised). The DFT code's search for lower electronic states ran on each final structure, and included magnetic ones. PBEsol, RPBE and LDA repeated the highest points as single points on r²SCAN's structures, at 480, 480 and 480 eV. The structures were scaled by 0.993 for PBEsol, 1.010 for RPBE and 0.986 for LDA, which brings the pure host to that functional's own volume. There is no spin–orbit coupling, and no vibration or temperature. Neighbours are listed out to 2.58 Å, or to 1.22 times the nearest one's distance if that is more.", "known_errors": "The energy of slip hasn't been checked against measurements. Cells half as long again moved six curves' tops by 0.3% on average. A search on a wider grid, with about four times the points, found no lower unbroken path for any of 20 curves drawn at random. The effect of strain or of carriers hasn't been checked against measurements.", "geometry_r2SCAN": {"vector_in_the_printed_cells_ang": [2.993, 0.0, 0.0], "its_length_ang": 2.993, "gap_between_the_atomic_planes_ang": 1.451}, "straight_path": {"highest_energy_mJ_per_m2": {"r2SCAN": 2122, "PBEsol": 2253, "RPBE": 1870, "LDA": 2377}, "agreement": "The methods agree on the sign. They span 507, or 24% of their mean size.", "its_share_of_the_vector": 0.5, "steepest_slope_r2SCAN_GPa": 31.6, "curve_r2SCAN": {"share_of_the_vector": [0.1, 0.2, 0.3, 0.4, 0.5], "energy_mJ_per_m2": [590, 1450, 1915, 2085, 2122], "restoring_stress_GPa": [31.57, 22.56, 9.52, 2.79, 0.0], "expansion_along_the_normal_ang": [0.06, 0.19, 0.28, 0.34, 0.36], "shortest_distance_across_the_plane_ang": ["Ti–N 1.96", "N–Ti 1.95", "Ti–N 1.95", "Ti–N 1.95", "Ti–N 1.95"]}, "at_the_highest_point_r2SCAN": {"on_the_coarser_mesh_mJ_per_m2": 2122, "nearest_inequivalent_atoms": [{"element": "Ti", "height_ang": -2.35, "neighbours_ang": "2 N at 2.032, 2 N at 2.100, 2 N at 2.116", "bader_charge_e": 1.86}, {"element": "N", "height_ang": 0.96, "neighbours_ang": "1 Ti at 1.946, 2 Ti at 2.032, 2 Ti at 2.116", "bader_charge_e": -1.75}, {"element": "Ti", "height_ang": 0.97, "neighbours_ang": "1 N at 1.946, 2 N at 2.014, 2 N at 2.116", "bader_charge_e": 1.76}, {"element": "N", "height_ang": 2.32, "neighbours_ang": "2 Ti at 2.014, 2 Ti at 2.101, 2 Ti at 2.116", "bader_charge_e": -1.84}, {"element": "Ti", "height_ang": 2.33, "neighbours_ang": "2 N at 2.032, 2 N at 2.100, 2 N at 2.116", "bader_charge_e": 1.86}, {"element": "Ti", "height_ang": 3.79, "neighbours_ang": "2 N at 2.088, 2 N at 2.101, 2 N at 2.116", "bader_charge_e": 1.8}], "cell_ang": [[2.993, 0.0, 0.0], [0.0, 4.232, 0.0], [0.0, -2.116, 22.13]], "atoms_ang": ["Ti 1.496 2.116 0.780", "N 1.496 0.000 0.784", "Ti 0.000 0.000 2.242", "N 0.000 2.116 2.236", "Ti 1.496 2.116 3.682", "N 1.496 0.000 3.686", "Ti 0.000 0.000 5.129", "N 0.000 2.116 5.139", "Ti 1.496 2.116 6.595", "N 1.496 0.000 6.584", "Ti 0.000 0.000 8.057", "N 0.000 2.116 8.069", "Ti 1.496 2.116 9.417", "N 1.496 0.000 9.432", "Ti 1.496 0.000 11.377", "N 1.496 2.116 11.363", "Ti 0.000 2.116 12.737", "N 0.000 0.000 12.725", "Ti 1.496 0.000 14.199", "N 1.496 2.116 14.210", "Ti 0.000 2.116 15.665", "N 0.000 0.000 15.655", "Ti 1.496 0.000 17.112", "N 1.496 2.116 17.108", "Ti 0.000 2.116 18.552", "N 0.000 0.000 18.559", "Ti 1.496 0.000 20.014", "N 1.496 2.116 20.011", "Ti 0.000 2.116 21.462", "N 0.000 0.000 21.462"]}}, "perfect_crystal_r2SCAN": {"space_group": "Fm-3m (225)", "unstrained_cell_to_which_the_indices_refer": {"a_ang": 4.232, "b_ang": 4.232, "c_ang": 4.232, "alpha": 90.0, "beta": 90.0, "gamma": 90.0}, "bulk_modulus_at_fixed_shape_and_sites_GPa": 296, "stress_xx_yy_zz_GPa_tension_positive": [-6.8, -4.0, -18.4], "atoms": [{"element": "Ti", "neighbours_ang": "4 N at 2.085, 2 N at 2.116", "bader_charge_e": 1.82}, {"element": "N", "neighbours_ang": "4 Ti at 2.085, 2 Ti at 2.116", "bader_charge_e": -1.82}]}, "run_times": ["r²SCAN relaxation of the perfect crystal, in the DFT code (2 atoms): 21 s on 8 vCPUs (AMD EPYC).", "a search of paths of slip on the learned potential PET-MAD (18 atoms): 31 s on 16 vCPUs (Intel Xeon).", "r²SCAN single points of the perfect crystal, in the DFT code (30 atoms): 400 s on 8 vCPUs (AMD EPYC).", "r²SCAN relaxations and single points along a slip, in the DFT code, 6 runs (30 atoms): 160 to 242 s each on 16 vCPUs (AMD EPYC).", "PBEsol search for the perfect crystal's volume, in the DFT code (2 atoms): 8 s on 8 vCPUs (AMD EPYC).", "PBEsol single points on r²SCAN's structures, in the DFT code (30 atoms): 160 s on 16 vCPUs (AMD EPYC).", "RPBE search for the perfect crystal's volume, in the DFT code (2 atoms): 6 s on 8 vCPUs (AMD EPYC).", "RPBE single points on r²SCAN's structures, in the DFT code (30 atoms): 130 s on 16 vCPUs (AMD EPYC).", "LDA search for the perfect crystal's volume, in the DFT code (2 atoms): 5 s on 8 vCPUs (AMD EPYC).", "LDA single points on r²SCAN's structures, in the DFT code (30 atoms): 159 s on 16 vCPUs (AMD EPYC)."]}